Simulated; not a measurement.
{"property": "nucleation of a metal on a surface: a small cluster, flat against heaped", "metal": "Cu", "atoms": 5, "substrate": "monolayer h-BN", "series": ["Cu clusters on monolayer h-BN, by the number of atoms", "Clusters of 5 atoms on monolayer h-BN, by the metal", "Clusters of 5 Cu atoms, by the substrate"], "slab": "It's one free-standing layer. Its cell has 50 atoms.", "method": "Plane-wave PAW DFT in our DFT code, with a dipole correction, a 2×2 k-mesh and 0.03 eV of Gaussian smearing, from which the energies are extrapolated to none. r²SCAN+rVV10 (cutoff 510 eV) chose the structures. PBEsol (510 eV) and rev-vdW-DF2 (510 eV) relaxed those again wherever they give a value, with no wider search. Each of these has its own lattice constant. In our DFT code each final energy had a search for lower electronic states with collinear spins, which doesn't try every magnetic order. There is no spin–orbit, zero-point or thermal term, and no vibrations were calculated. The free atom is in each method's lowest state, which needn't be the real atom's.", "search": "The learned potentials PET-MAD-S v1.6.0 and PET-OMat-S v1.0.0 (with D3) and a third one relaxed 486 random, grown and altered starts, and any that split or came within 4.3 Å of its periodic image was dropped. r²SCAN+rVV10 at 450 eV on a 1×1 k-mesh shifted off Γ began to relax 18 of their low structures, and went on with 8, of which 3 had the full settings. A potential also chose some of the relaxations' steps, but every structure here ends on DFT's own forces (at most 0.06 eV/Å, or 0.08 in the other relaxed methods).", "definitions": "A cluster is heaped if an atom sits on top of others, or stands over 1.2 Å above one and clearly further from the slab, so an upright one counts. Any other is called flat, and can be tilted, puckered or even three-dimensional. Either may be a saddle. One under which a bond of the slab has parted counts apart, as reacted. Reactions, alloying and defects weren't searched for. But for their difference, the energies are of the lower of flat and heaped, and a positive binding is a gain.", "known_errors": "This method missed our own marks against measurements. In r²SCAN+rVV10, dimers' binding on metals had a median error of 47% (0.09 eV; always guessing the measured median gives 34%), too strong in 6 of 14, with the right sign in 10 of 11 changes over 0.1 eV. Lone atoms' binding, nearly all on metals, had a median error of 26% (0.53 eV; always guessing the measured median gives 15%), too strong in 21 of 26, with the right sign in 48 of 62 changes over 0.1 eV. Whether the flat cluster of six is the lower gave the observed wetting in 50 of 59 pairs, and wrongly said 'wets' in 9 and 'does not wet' in 0, while guessing that metals alone are wetted gets 50. No nitride, silica or passivated face was among these. A search of twice the effort from another seed, on 25 random pairs of this sort, ended over 0.1 eV lower for 8 of 129 structures and as much higher for 1 (by at most 1.2 eV, or 11% of that one's binding against free atoms). It found 6 forms that the first hadn't, and missed 3. With a denser mesh (and a metal one layer thicker) or a wider sheet, the binding per atom of 12 clusters of four against free atoms moved by at most 0.09 eV (2%). Heaped less flat moved by at most 0.11 eV (10% of its mean size), but for one case whose new search missed the lowest heap, by 2.0 eV.", "note": "Its flat form's atoms differ in height by 1.2 Å, so that form isn't a level layer.", "energies_eV": {"heaped less flat, for the whole cluster (positive if flat is lower)": {"r²SCAN+rVV10": -0.23, "PBEsol": -0.29, "rev-vdW-DF2": -0.22}, "binding per atom, against lone adatoms": {"r²SCAN+rVV10": 1.55, "PBEsol": 1.65, "rev-vdW-DF2": 1.51}, "binding of the last atom, against a lone adatom": {"r²SCAN+rVV10": 1.98, "PBEsol": 1.98, "rev-vdW-DF2": 1.83}, "energy per atom over the bulk metal": {"r²SCAN+rVV10": 2.01, "PBEsol": 1.95, "rev-vdW-DF2": 1.73}, "binding per atom, against free atoms": {"r²SCAN+rVV10": 2.13, "PBEsol": 2.13, "rev-vdW-DF2": 1.87}, "binding against two clusters, of 3 and 2 atoms": {"r²SCAN+rVV10": 2.09, "PBEsol": 2.03, "rev-vdW-DF2": 1.71}}, "agreement_on_the_sign": {"heaped less flat, for the whole cluster (positive if flat is lower)": "all 3 methods agree", "binding per atom, against lone adatoms": "all 3 methods agree"}, "changes_of_form": ["Of the flat structures that r²SCAN+rVV10 followed, 4 became heaped. So the one that is given may be barely stable, or a saddle."], "structures_in_r²SCAN+rVV10": {"surface_cell_ang": [[12.5, 0.0], [6.25, 10.82]], "flat": {"shape": "three-dimensional", "raised_atoms": 0, "distances_between_neighbours_ang": [2.3, 2.32, 2.32, 2.32, 2.35, 2.36, 2.37], "each_atom's_nearest_in_the_slab_ang": ["B 3.45", "B 3.33", "N 2.19, B 2.52", "N 2.19, B 2.41", "B 3.42"], "heights_over_the_clean_slab's_highest_atom_but_H_ang": [3.27, 3.03, 2.19, 2.15, 3.32], "largest_move_of_a_slab_atom_but_H_ang": 0.23, "bader_charge_e": 0.06, "atoms'_Hirshfeld_moments_muB": [0.2, 0.3, 0.2, 0.2, 0.0], "moment_of_the_cell_muB": 1.0, "highest_filled_and_lowest_empty_level_on_the_mesh_from_the_vacuum_eV": [-4.18, -3.4], "binding_within_the_cluster_lifted_off_and_frozen_eV": 9.09, "binding_of_that_frozen_cluster_to_the_slab_eV": 1.32, "distance_to_its_periodic_image_ang": 8.6, "atoms_from_its_middle_ang": ["Cu -0.80 0.06 0.47", "Cu 1.23 1.15 0.24", "Cu 0.98 -1.06 -0.60", "Cu -0.73 2.09 -0.64", "Cu -0.67 -2.24 0.53"], "nearest_slab_atoms_ang": ["N -1.05 2.81 -2.69", "N 1.44 -1.51 -2.70", "B 0.22 2.08 -2.85", "B 1.45 -0.06 -2.86", "B 0.18 -2.24 -2.79", "B -2.31 2.08 -2.78", "N 0.20 0.65 -3.02", "B 2.71 -2.24 -2.68", "B -1.05 4.27 -2.68", "N -2.30 0.65 -2.92", "N -1.05 -1.52 -2.95", "B -1.05 -0.08 -2.96", "N 1.45 2.82 -2.88", "N 2.70 0.65 -2.90"]}, "heaped": {"shape": "three-dimensional", "raised_atoms": 4, "distances_between_neighbours_ang": [2.31, 2.31, 2.35, 2.35, 2.35, 2.35, 2.39, 2.4, 2.42], "each_atom's_nearest_in_the_slab_ang": ["N 2.01", "B 4.14", "B 4.11", "B 3.75", "B 3.47"], "heights_over_the_clean_slab's_highest_atom_but_H_ang": [2.13, 4.09, 4.09, 3.6, 3.47], "largest_move_of_a_slab_atom_but_H_ang": 0.12, "bader_charge_e": 0.01, "atoms'_Hirshfeld_moments_muB": [0.1, 0.3, 0.3, 0.1, 0.1], "moment_of_the_cell_muB": 1.0, "highest_filled_and_lowest_empty_level_on_the_mesh_from_the_vacuum_eV": [-4.2, -3.42], "binding_within_the_cluster_lifted_off_and_frozen_eV": 9.2, "binding_of_that_frozen_cluster_to_the_slab_eV": 1.44, "distance_to_its_periodic_image_ang": 9.2, "atoms_from_its_middle_ang": ["Cu 0.00 -0.05 -1.35", "Cu -1.20 0.09 0.62", "Cu 1.21 -0.05 0.61", "Cu -0.11 -1.93 0.12", "Cu 0.11 1.94 0.00"], "nearest_slab_atoms_ang": ["N 0.00 -0.08 -3.35", "B 0.00 1.39 -3.42", "B -1.27 -0.81 -3.43", "B 1.27 -0.81 -3.43", "N -1.25 2.09 -3.49", "N 1.25 2.09 -3.50", "N -2.50 -0.07 -3.48", "N 2.50 -0.07 -3.48", "N -1.25 -2.24 -3.49", "N 1.25 -2.24 -3.49"]}}, "lone_adatom": {"binding_against_the_free_atom_eV": {"r²SCAN+rVV10": 0.57, "PBEsol": 0.48, "rev-vdW-DF2": 0.36}, "in_r²SCAN+rVV10": {"each_atom's_nearest_in_the_slab_ang": ["N 2.09"], "heights_over_the_clean_slab's_highest_atom_but_H_ang": [2.15], "largest_move_of_a_slab_atom_but_H_ang": 0.06, "bader_charge_e": 0.01, "atoms'_Hirshfeld_moments_muB": [0.8], "moment_of_the_cell_muB": 1.0, "highest_filled_and_lowest_empty_level_on_the_mesh_from_the_vacuum_eV": [-4.33, -2.77]}}, "free_atom's_unpaired_electrons": {"r²SCAN+rVV10": 1.0, "PBEsol": 1.0, "rev-vdW-DF2": 1.0, "HSE06+D3(BJ)": 1.0, "r²SCAN+rVV10 in VASP": 1.0}, "bulk_metal_cohesive_energy_eV": {"r²SCAN+rVV10": 4.14, "PBEsol": 4.08, "rev-vdW-DF2": 3.6}, "clean_slab_in_r²SCAN+rVV10": {"band_edges_from_the_vacuum_on_a_3x3_mesh_through_Gamma_eV": [-6.04, -0.84]}, "other_runs": "Those of the lone adatom, the clean slab and the other references are in this pair's record of two atoms, and each smaller cluster's in its own.", "run_times": ["relaxations with a learned potential, and not DFT, 5 runs (55 atoms): 1 to 14 s each on one shared H100.", "search for a cluster's structures on the learned potential PET-MAD-S v1.6.0 (55 atoms): 220 s on 8 vCPUs (AMD EPYC).", "search for a cluster's structures on the learned potential PET-OMat-S v1.0.0 (55 atoms): 231 s on 8 vCPUs (AMD EPYC).", "r²SCAN+rVV10 points of a first look at a cluster, in our DFT code, 8 runs (55 atoms): 33 to 44 s each on 8 vCPUs (AMD EPYC).", "r²SCAN+rVV10 points of a first look at a cluster (first steps chosen on PET-MAD-S v1.6.0, corrected to them), in our DFT code, 5 runs (55 atoms): 41 to 71 s each on 8 vCPUs (AMD EPYC).", "r²SCAN+rVV10 points of a first look at a cluster (first steps chosen on PET-OMat-S v1.0.0, corrected to them), in our DFT code, 5 runs (55 atoms): 46 to 73 s each on 8 vCPUs (AMD EPYC).", "r²SCAN+rVV10 points that relax a cluster, in our DFT code, 6 runs (55 atoms): 45 to 203 s each on 8 vCPUs (AMD EPYC).", "r²SCAN+rVV10 points that relax a cluster (first steps chosen on PET-MAD-S v1.6.0, corrected to them), in our DFT code (55 atoms): 129 s on 8 vCPUs (AMD EPYC).", "r²SCAN+rVV10 points that relax a cluster (first steps chosen on PET-OMat-S v1.0.0, corrected to them), in our DFT code (55 atoms): 58 s on 8 vCPUs (AMD EPYC).", "r²SCAN+rVV10 points that relax a cluster, with the search for lower states, in our DFT code, 3 runs (55 atoms): 91 to 149 s each on 16 vCPUs (AMD EPYC).", "PBEsol points that relax a cluster, with the search for lower states, in our DFT code, 2 runs (55 atoms): 58 to 111 s each on 16 vCPUs (AMD EPYC).", "rev-vdW-DF2 points that relax a cluster, with the search for lower states, in our DFT code, 2 runs (55 atoms): 103 to 149 s each on 16 vCPUs (AMD EPYC).", "r²SCAN+rVV10 single points of a cluster lifted off its slab, with the search for lower states, in our DFT code, 2 runs (5 atoms): 56 to 71 s each on 8 vCPUs (AMD EPYC)."]}